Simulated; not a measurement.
{"title": "Diffusion of Cr through TiC, as an interstitial", "series": ["Cr in conducting carbides, between the sites", "Guests in TiC, between the sites"], "method": "Plane-wave PAW DFT in our DFT code, in a neutral periodic cell of the ideal crystal, of fixed size, at 0 K, with no zero-point energy or spin–orbit coupling. The learned potential PET-OMat-S 1.0 proposed starting structures, and gives none of the values. r²SCAN relaxed them with quicker settings: a 2×2×2 k-mesh, a smearing of 0.2 eV, coarser grids, larger cores for a host's late metals, and plane waves that fade out around 390 eV. r²SCAN's energies are single points at those structures, on a 6×6×6 mesh (interpolated from a coarser one) with that cutoff at 510 eV and a search for lower electronic and magnetic states, and are extrapolated from a smearing of 0.1 eV to none. PBEsol, RPBE and optB86b-vdW gave single points on the coarse mesh, with spin only where r²SCAN has moments and with those structures stretched to each one's own lattice, and take r²SCAN's correction for the mesh.", "search": "The potential found 10 forms and tried 39 paths between them. r²SCAN then made 13 relaxations, screened the saddles that could matter by single points, and made 2 climbing-image elastic bands, from bent starts. No saddle's vibrations were calculated. The search lets the guest push out a host atom that stays near, but adds no other defect to the ideal crystal. This is diffusion through the perfect lattice, while in a real film grain boundaries are often much faster.", "definitions": "The migration barrier is the highest saddle of the lowest path found on which the guest can travel without end, over the defect's lowest form. The highest saddle over the guest's own element is the solution energy plus the barrier. The guest comes from body-centred cubic Cr, begun antiferromagnetic, whose atoms' moments, in μB, are 2.5 in r²SCAN, 0.0 in PBEsol, 1.4 in RPBE and 0.8 in optB86b-vdW. The host's formation energy takes its carbon from diamond. A relaxation volume is by how much the defect would swell a free crystal, and directions are on the conventional cell's three axes.", "known_errors": "Interstitials' barriers in compounds haven't been checked against measurements. In tests, a final mesh 1.6 times as dense moved 9 barriers by 0.01 eV on average (0.4% of their size, and 0.03 eV at most), and 21 vacancies' formation energies by 0.03 eV on average (1.4% of their size, and 0.13 eV at most). Cells of twice the size moved 14 barriers by 0.09 eV on average (3.0% of their size, and 0.39 eV at most), and 12 vacancies' formation energies by 0.07 eV on average (2.3% of their size, and 0.29 eV at most). VASP in our DFT code's place moved 7 barriers by 0.01 eV on average (0.3% of their size, and 0.02 eV at most), and 4 vacancies' formation energies by 0.01 eV on average (0.3% of their size, and 0.02 eV at most). The search can miss a lower path or form. Of 53 routes that a test searched again, twice as hard and with other potentials, 4 ended with a saddle or a resting form over 0.1 eV lower, and 2 with one that much higher, by up to 23% of the barrier. ", "host": {"name": "TiC", "structure": "rock salt", "space_group": "Fm-3m (225)", "r²SCAN lattice constants, Å": [4.328, 4.328, 4.328], "r²SCAN bulk modulus, GPa": 263, "supercell": "128 sites, at least 12.24 Å from their images", "formation energy, eV per atom": {"r²SCAN": -1.04, "PBEsol": -0.93, "RPBE": -0.88, "optB86b-vdW": -0.97}, "r²SCAN mean Bader charges, e": {"Ti": 1.79, "C": -1.79}, "r²SCAN chemical potentials, in eV from the pure elements'": {"Ti-rich (where C vacancies cost nothing)": {"Ti": -1.29, "C": -0.8}, "C-rich": {"Ti": -2.09, "C": 0.0}}}, "values": {"migration barrier, eV": {"r²SCAN": 0.88, "PBEsol": 0.58, "RPBE": 0.73, "optB86b-vdW": 0.63}, "solution energy, eV": {"r²SCAN": 6.71, "PBEsol": 6.74, "RPBE": 6.29, "optB86b-vdW": 6.59}, "highest saddle over the guest's own element, eV": {"r²SCAN": 7.59, "PBEsol": 7.31, "RPBE": 7.02, "optB86b-vdW": 7.22}, "directions": "That barrier is for travel in all three dimensions.", "agreement": "r²SCAN, PBEsol, RPBE and optB86b-vdW put the migration barrier from 0.58 to 0.88 eV, a spread of 34% of r²SCAN's value."}, "rates": {"about": "Each is log₁₀ of a rate in s⁻¹, as ν exp(−E/kT) with that functional's energy. ν is 7.8 THz, the frequency in a sine-shaped well of the limiting hop's r²SCAN height, length and mass. That leaves out the entropy and the number of equivalent hops, which can add two or more decades, and an error of 0.1 eV is 0.75 decades at 400 °C.", "one interstitial's passages over the highest saddle": {"100 °C": {"r²SCAN": 1.0, "PBEsol": 5.1, "RPBE": 3.0, "optB86b-vdW": 4.4}, "400 °C": {"r²SCAN": 6.3, "PBEsol": 8.6, "RPBE": 7.4, "optB86b-vdW": 8.2}, "800 °C": {"r²SCAN": 8.7, "PBEsol": 10.2, "RPBE": 9.4, "optB86b-vdW": 10.0}}}, "the lowest form, in r²SCAN": {"form": "The guest lies off the sites, 1.86 Å from the nearest.", "guest's nearest atoms' distances, Å": {"C": [1.84, 1.84, 1.84, 1.85], "Ti": [2.25, 2.25, 2.25, 2.26]}, "guest's Bader charge, e": 0.9, "guest's Bader volume, Å³": 7.3, "guest's moment, μB": 0.0, "relaxation volume, Å³": 20.4, "atoms around the guest (x y z from it, Å)": "C 1.06 1.06 -1.07; C 1.06 -1.07 1.06; C -1.07 1.06 1.06; C -1.07 -1.07 -1.07; Ti -1.31 1.29 -1.31; Ti -1.31 -1.31 1.29; Ti 1.29 -1.31 -1.31; Ti 1.30 1.30 1.30"}, "the highest saddle, in r²SCAN": {"on a hop in which": "the guest moves 1.21 Å", "guest's nearest atoms' distances, Å": {"C": [1.8, 1.8, 2.02], "Ti": [1.95, 2.22]}, "guest's Bader charge, e": 0.84, "guest's Bader volume, Å³": 8.1, "guest's moment, μB": 0.0, "relaxation volume, Å³": 19.0, "atoms around the guest (x y z from it, Å)": "C -0.83 -1.57 -0.24; C 1.57 0.84 -0.24; Ti -1.35 1.37 -0.33; C -0.76 0.77 1.71; Ti 1.56 -1.56 -0.26; C -0.80 0.81 -2.29; Ti -0.83 -1.45 1.98; Ti 1.46 0.85 1.98; C 1.38 -1.37 1.91; Ti -0.82 -1.38 -2.40; Ti 1.38 0.82 -2.39; C 1.38 -1.38 -2.40; C -3.19 0.83 -0.25; C -0.82 3.20 -0.25; Ti -3.02 -1.37 -0.25; Ti 1.37 3.03 -0.24"}, "path": {"about": "Energies here are r²SCAN's with the quicker settings, over form A, which is the lowest with the final ones. These hops can be repeated without end, and each round advances the guest by 1.53 Å along [1 0 -1] on average.", "forms": {"A": {"energy, eV": 0.0, "form": "The guest lies off the sites, 1.86 Å from the nearest."}, "B": {"energy, eV": 0.94, "form": "The guest lies off the sites, 1.05 Å from the nearest. Empty or shared site: Ti (1.0 Å from the guest). An atom of Ti (1.9 Å from the guest) lies off the sites, 1.91 Å from an atom of C."}}, "hops": [{"from": "A", "to": "B", "in which": "the guest moves 1.21 Å", "top, eV": 0.97}, {"from": "B", "to": "A", "in which": "the guest moves 1.21 Å", "top, eV": 0.97}]}, "run_times": ["r²SCAN relaxation of the perfect supercell, in our DFT code (128 atoms): 61 s on 16 vCPUs (AMD EPYC).", "r²SCAN single points at the full cutoff, on the fine mesh with a search for lower electronic states, and on the coarse mesh, in our DFT code (128 atoms): 577 s on 32 vCPUs (AMD EPYC).", "single points in PBEsol, RPBE, optB86b-vdW, in our DFT code (128 atoms): 101 s on 8 vCPUs (AMD EPYC).", "relaxations of a reference crystal or molecule in each functional, in our DFT code, 8 runs (2 to 8 atoms): 5 to 24 s each on 8 vCPUs (AMD EPYC).", "a search for forms and paths with the learned potential PET-OMat-S 1.0, which only proposes structures (129 atoms): 1,264 s on 8 vCPUs (AMD EPYC).", "a stretch of the search for the lowest path, which is many r²SCAN relaxations and elastic bands, in our DFT code (129 atoms): 99 s on one H100.", "r²SCAN single points at the full cutoff, on the fine mesh with a search for lower electronic states, and on the coarse mesh, in our DFT code, 2 runs (129 atoms): 36 to 48 s each on one H100.", "single points in PBEsol, RPBE, optB86b-vdW, in our DFT code (129 atoms): 19 s on one H100."]}